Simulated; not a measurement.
{"material": "Fd-3m NdMg₂(111) on Fdd2 Au₂O₃(010)", "family": "metals on semiconductors and insulators", "design": {"substrate": "Au2O3", "film": "NdMg2", "fit": 1}, "method": "Our DFT code. r²SCAN+rVV10 with PAW at 480 eV and a dipole correction, on two stoichiometric slabs that meet at one interface, in vacuum. A metal's slab is about 12 Å thick, and another's about 18 to 22 Å, or less in the densest crystals. The learned potential PET-MAD, with D3, thins the strained film, relaxes each slab's far face, and searches the placings of a few stored endings. It moves a magnetic metal, and some other magnets, only as a whole, and those thin as a usual metal does. For up to three pairs of endings, DFT then relaxes up to 6 Å on each side of the interface, with the rest of the film rigid, and the same atoms of each slab alone. The values are those of the pair with the highest work of separation less the cost of its two cuts, which is the potential's less what the bare slabs gain in DFT. Band edges are the unstrained bulk crystals' in HSE06, plus spin–orbit shifts from r²SCAN in VASP where an element is as heavy as Cu (in a magnet, only with Se, Br, Te or I). They are lined up by the atoms' potentials in each slab's middle, and followed to the interface along any field there. Where a metal's carriers enter r²SCAN's own bands, they are read just behind the relaxed atoms. The crystals were relaxed once beforehand in VASP's r²SCAN+rVV10, and PET-MAD ranked their faces.", "check_against_measurements": {"summary": "The barriers were compared with published measurements on 249 pairs, whatever face was measured and with a pair's two barriers related by its measured gap, and were 0.45 eV off for electrons and 0.53 for holes (root mean square), with the largest misses on wide gaps. Their differences between two substrates under one metal beat predicting none, though for electrons only narrowly without the gaps of over 5 eV, but those between two metals on one substrate didn't: they were 0.44 eV off against 0.38, though 70% of those measured at 0.2 eV or more had the right sign. The works were compared with those of 62 pairs, mostly from liquid drops on ceramics or glass and then raised by 28% (the median by which the solid metals' calculated surface energies exceed their liquids' measured surface tensions), and were 0.76 J/m² too high on average, most of all on nitrides, SiC and diamond, and their differences were worse than predicting none (1.04 against 0.54 J/m²). The dipole is unchecked. Where two metals' barriers were calculated to differ by 0.65 eV or more, the measured difference was typically a third of that, so a ranking of metals is the calculation's, and may not hold in real contacts. The 25 electron barriers that were calculated at 0.6 eV or less, with 1.5 eV or more for holes, were 0.5 eV too low on average. About a fifth of the library was added after this comparison: most of its magnets, ordered alloys and semimetals, every crystal of over 24 atoms, and those with Pr, Nd or a noble gas. Eleven electron barriers with those metals, seven of them Cr's, were then 0.77 eV off, or 0.43 without Cr on BN, which was 2.2 eV too low. Three more were stopped unfinished.", "properties": {"electron barrier": {"bar": "missed, with an error in a change of substrate of 0.63 eV, against a bar of 0.40 and 1.31 for predicting no change", "least_change_taken_as_resolved": "0.65 eV"}, "hole barrier": {"bar": "missed, with an error in a change of substrate of 0.80 eV, against a bar of 0.40 and 1.71 for predicting no change", "least_change_taken_as_resolved": "0.8 eV"}}, "failed": {"a barrier's change between two metals on one substrate": "an error of 0.44 eV, against a bar of 0.40 and 0.38 for predicting no change", "work of separation": "an error in a change of 1.04 J/m², against a bar of 0.45 and 0.54 for predicting no change"}}, "known_limit": "Against measurements of liquid metals on crystals with a gap, this method's works of separation did worse than predicting no change. They are those of ideal, clean faces, and can be many times the measured ones, above all on diamond, SiC and nitrides. Our DFT code often warns that a k-mesh, which is shifted off Γ, lacks the crystal's symmetry. For 107 bulk crystals with that warning, the HSE06 gaps were within 0.1 eV of VASP's. Its effect on the slabs is untested.", "no_result": "In the learned potential PET-MAD the two crystals' atoms mix at once, so the search found no abrupt interface.", "run_times": ["HSE06 band edges of a bulk crystal in our DFT code (10 atoms): 13 s on 16 vCPUs (AMD EPYC).", "r²SCAN+rVV10 potentials and edges of a bulk crystal in our DFT code (10 atoms): 10 s on 16 vCPUs (AMD EPYC)."]}